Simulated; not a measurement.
{"property": "local vibrational modes of a defect", "host": "β-Si₃N₄", "formula": "Si3N4", "defect": "C on a site of Si paired with P on a site of Si", "symbol": "C_Si–P_Si", "charge": "0", "space_group_of_the_host": "P6_3/m", "series": ["Local modes of P on a site of Si paired with another defect, in β-Si₃N₄", "Local modes of C_Si–P_Si in β-Si₃N₄, by charge", "Local modes of C_Si–P_Si(0) across hosts"], "method": "Every value is calculated by DFT, and not measured, in the plane-wave PAW program VASP 6.6.1, and is in the meta-GGA r²SCAN unless it's under another method's name. The cell has 84 sites, on the lattice of r²SCAN in our DFT code, with one mean-value k-point, a cutoff of 500 eV and the PAW files C_GW_new, N_GW_new, P_GW and Si. Each run began with a rough one in PBEsol. The form and spin that it starts from were the lowest at this charge in HSE06, in a search of many sites, shapes and spins in our DFT code, on an earlier build, in which this charge is stable for some Fermi levels. That leaves out states whose carrier spreads into the host's bands. Such a search misses a lower form in about 4% of cases. r²SCAN relaxed that start, and moved each light atom (P#2 and C#1) by ±0.02 Å along three axes. The other force constants began as the perfect supercell's in r²SCAN, with guessed springs for new bonds. Those that a local mode needs were then calculated, by further moves along it, until at least 95% of it lay along calculated moves. That analysis is by our own code. To compare methods, the screened hybrid HSE06 and the GGAs PBEsol and RPBE were each set to relax the defect in that cell, and to move it there along the highest of those modes, up to three (only the highest of a degenerate set), allowing for a small change in their shape. All keep that one lattice. Each method's own would change its values. There is no dispersion term, spin–orbit coupling, temperature or zero-point expansion of the lattice.", "lab_check": "For modes of heavier atoms, r²SCAN passed a check against 45 measured lines in semiconductors, with none in an oxide. It found no mode for one. Its harmonic values of the rest were 2.0% off on average and 9% at worst, and its changes between defects in one host were 8% off, with the right sign in 269 of the 270 that were over 3%. HSE06 was about 2% off, and PBEsol and RPBE 3 to 4% too low. Over both H and heavier atoms, 45 isotope shifts were 4.6% off. Most of the measured lines were read in abstracts, reviews and tables, and no mode in a gap of the host's bands was among them.", "known_error": "In 95 defects in oxides, nitrides and other crystals with wide gaps, a cell of about twice this size changed local modes by 0.5% on average and 2.6% at most, but for one that relaxed otherwise. A 2×2×2 k-mesh changed those of about 120 defects by 0.2% on average and 3% at most. Harder PAW files at 950 eV changed 115 defects' modes by 0.5% on average and 7% at most. Moving every atom changed three defects' by at most 0.2%. A mode near a band's edge can count as local in one cell and not in another, and one can be missed if it's weakly localised, above all in a gap, or if it lies mostly on a displaced neighbour. Under 1,000 cm⁻¹ HSE06's values, which come from its forces, are now and then rough. ", "definitions": "A local mode here lies outside the perfect crystal's phonon bands (over 1% above their top, or in a gap and 2.5% clear of them), and has at least 30% of its kinetic energy on the light atoms and their neighbours. The defect's other atoms may have modes of their own, which are given apart, and only where they were calculated and lie over 2% above the bands. The point group is that of the atoms within about 3 Å of the defect, to 0.05 Å. Modes that it makes degenerate are given as one, at their mean, since the cell's shape and its k-points can split them, and can lower the point group too. Wavenumbers are harmonic unless they're called anharmonic, and are for each element's commonest isotope. Whether a mode shows in infrared absorption or Raman scattering isn't calculated. A light atom's force constants and own wavenumbers are with every other atom held, along its three principal axes, and aren't lines of a spectrum. Its quartiles are those of the wavenumbers among which its kinetic energy along that axis is shared once all atoms move. Inside the host's bands these are rough, since they rest mostly on the perfect crystal's force constants, and are no sharp lines. A small v is a vacancy.", "structure_in_r²SCAN": {"shape": "One C lies 0.50 Å from a 4-fold site of Si, with 3 N at 1.45 to 1.46 Å. One P lies on a 4-fold site of Si, with 4 N at 1.54 to 1.69 Å. Those two atoms are 3.35 Å apart.", "point_group": "C1", "atoms_Å": {"C#1": "0.000 0.000 0.000", "P#2": "0.001 0.333 -3.337", "N#3": "1.230 -0.705 -0.298", "N#4": "-0.019 1.069 0.999", "N#5": "-1.250 -0.698 -0.306", "N#6": "0.021 1.288 -2.131", "N#7": "1.312 -0.725 -3.345", "N#8": "-1.344 -0.686 -3.342", "N#9": "-0.041 1.194 -4.790", "Si#10": "-0.222 2.922 -1.935", "Si#11": "-2.192 -1.232 1.084"}, "largest_force_left_eV/Å": 0.005}, "electrons_in_r²SCAN": {"net_spin_μB": 1, "moments_in_the_atoms'_spheres_μB": {"C#1": 0.5}, "least_gap_within_one_spin_at_the_k_point_eV": 2.84, "energies_of_other_net_spins_above_it_unrelaxed_eV": {"3 μB": 5.13}}, "top_of_the_host's_phonon_bands_in_r²SCAN": "1121 cm⁻¹, from the force constants of a perfect cell of 168 sites. Those lack the long-range field of the longest longitudinal optical waves, which may lie higher, or in a gap. Without that field a gap among the optical bands can also close, and a mode in it then isn't listed.", "local_modes": [{"r²SCAN_wavenumber_cm⁻¹": 1302, "degeneracy": 1, "lies": "16% above the host's phonon bands", "motion": "It mainly stretches N#6–P#2.", "shares_of_its_kinetic_energy": {"N#6": 0.76, "P#2": 0.16, "Si#10": 0.03}, "moves_for_a_longest_of_1": {"P#2": "-0.01 -0.20 -0.23", "N#6": "-0.04 0.82 0.58", "N#7": "0.04 -0.03 -0.01", "Si#10": "0.02 -0.14 -0.02"}, "changes_of_bonds_with_those_moves": {"P#2–N#6": 1.27}, "isotopes_in_r²SCAN": [{"change": "¹⁵N in place of ¹⁴N at N#6", "wavenumber_cm⁻¹": 1269, "shift_cm⁻¹": -33.2}], "by_method_cm⁻¹": {"r²SCAN": 1302, "HSE06": 1309, "PBEsol": 1265, "RPBE": 1270}, "methods'_range_as_%_of_their_mean": 3.4}, {"r²SCAN_wavenumber_cm⁻¹": 828, "degeneracy": 1, "lies": "in the gap between the host's phonon bands, from 735 to 854 cm⁻¹", "motion": "It's mostly a motion of other atoms, with under a tenth of its kinetic energy on P#2 and C#1.", "shares_of_its_kinetic_energy": {"N#9": 0.17, "N#8": 0.15, "N#5": 0.13, "P#2": 0.08, "Si#11": 0.03, "N#7": 0.03}, "moves_for_a_longest_of_1": {"C#1": "0.02 -0.04 -0.09", "P#2": "-0.08 -0.27 0.37", "N#3": "0.05 -0.27 -0.02", "N#4": "-0.10 -0.20 -0.19", "N#5": "-0.10 0.04 0.89", "N#6": "0.00 0.14 -0.18", "N#7": "-0.05 0.41 0.00", "N#8": "0.47 0.35 -0.74", "N#9": "-0.09 0.84 -0.53", "Si#10": "0.03 -0.10 -0.08", "Si#11": "0.09 -0.08 -0.28"}, "changes_of_bonds_with_those_moves": {"P#2–N#6": -0.18, "P#2–N#7": -0.4, "P#2–N#8": -0.81, "P#2–N#9": 1.35, "C#1–N#3": 0.12, "C#1–N#4": -0.19, "C#1–N#5": -0.14}, "by_method_cm⁻¹": {"r²SCAN": 828, "HSE06": 835, "PBEsol": 824, "RPBE": 829}, "methods'_range_as_%_of_their_mean": 1.4}, {"r²SCAN_wavenumber_cm⁻¹": 817, "degeneracy": 1, "lies": "in the gap between the host's phonon bands, from 735 to 854 cm⁻¹", "motion": "It's mostly a motion of other atoms, with under a tenth of its kinetic energy on P#2 and C#1.", "shares_of_its_kinetic_energy": {"N#5": 0.39, "Si#11": 0.08, "N#8": 0.07, "N#9": 0.07, "P#2": 0.04, "N#3": 0.04, "N#4": 0.03}, "moves_for_a_longest_of_1": {"C#1": "-0.10 0.02 0.09", "P#2": "0.06 -0.06 0.19", "N#3": "-0.13 0.27 0.05", "N#4": "0.13 0.09 0.22", "N#5": "0.16 -0.05 -0.99", "N#6": "-0.03 0.10 -0.08", "N#7": "-0.06 0.21 -0.02", "N#8": "0.02 -0.01 -0.43", "N#9": "-0.06 0.37 -0.21", "Si#10": "0.00 -0.09 -0.02", "Si#11": "-0.12 -0.09 0.28"}, "changes_of_bonds_with_those_moves": {"P#2–N#6": -0.11, "P#2–N#7": -0.26, "P#2–N#9": 0.56, "C#1–N#3": -0.14, "C#1–N#4": 0.14}, "isotopes_in_r²SCAN": [{"change": "¹⁵N in place of ¹⁴N at N#5", "wavenumber_cm⁻¹": 804, "shift_cm⁻¹": -13.1}], "by_method_cm⁻¹": {"r²SCAN": 817, "HSE06": 821, "PBEsol": 806, "RPBE": 816}, "methods'_range_as_%_of_their_mean": 1.9}, {"r²SCAN_wavenumber_cm⁻¹": 778, "degeneracy": 1, "lies": "in the gap between the host's phonon bands, from 735 to 854 cm⁻¹, but so near them that the longest longitudinal optical waves, which the cell lacks, may reach it", "shares_of_its_kinetic_energy": {"Si#10": 0.24, "N#6": 0.21, "N#8": 0.16, "P#2": 0.13, "N#7": 0.04}, "moves_for_a_longest_of_1": {"C#1": "-0.06 0.06 0.01", "P#2": "0.00 -0.31 -0.43", "N#3": "-0.08 -0.01 -0.01", "N#4": "0.02 0.08 -0.08", "N#6": "0.23 -0.69 0.69", "N#7": "0.06 -0.42 0.14", "N#8": "-0.24 -0.08 -0.82", "N#9": "-0.09 0.19 -0.21", "Si#10": "-0.11 0.75 0.07"}, "changes_of_bonds_with_those_moves": {"P#2–N#6": 0.65, "P#2–N#7": 0.11}}], "light_atoms_in_r²SCAN": [{"atom": "P#2", "neighbours_Å": {"N#6": 1.538, "N#7": 1.686, "N#8": 1.687, "N#9": 1.689}, "principal_axes": [{"axis": "0.02 0.67 0.75", "force_constant_eV/Å²": 67.4, "own_wavenumber_cm⁻¹": 769, "quartiles_cm⁻¹": [340, 620, 930]}, {"axis": "0.11 0.74 -0.66", "force_constant_eV/Å²": 38.8, "own_wavenumber_cm⁻¹": 584, "quartiles_cm⁻¹": [360, 500, 680]}, {"axis": "0.99 -0.10 0.06", "force_constant_eV/Å²": 36.4, "own_wavenumber_cm⁻¹": 565, "quartiles_cm⁻¹": [330, 550, 680]}]}, {"atom": "C#1", "neighbours_Å": {"N#3": 1.449, "N#4": 1.463, "N#5": 1.464}, "principal_axes": [{"axis": "-0.70 0.57 0.44", "force_constant_eV/Å²": 36.7, "own_wavenumber_cm⁻¹": 912, "quartiles_cm⁻¹": [720, 990, 1100]}, {"axis": "0.72 0.56 0.41", "force_constant_eV/Å²": 34.3, "own_wavenumber_cm⁻¹": 882, "quartiles_cm⁻¹": [700, 970, 1060]}, {"axis": "0.01 -0.60 0.80", "force_constant_eV/Å²": 6.81, "own_wavenumber_cm⁻¹": 393, "quartiles_cm⁻¹": [340, 390, 420]}]}], "bonds_by_method_Å": {"P#2–N#6": {"r²SCAN": 1.538, "HSE06": 1.538, "PBEsol": 1.55, "RPBE": 1.551}, "mean from C#1 to N#3, N#4 and N#5": {"r²SCAN": 1.459, "HSE06": 1.452, "PBEsol": 1.443, "RPBE": 1.451}}, "host_crystal": {"primitive_cell_Å": ["0.0000 0.0000 -2.9061", "3.8027 -6.5865 0.0000", "-7.6055 0.0000 0.0000"], "supercell_matrices": {"84 sites": [[2, 1, 0], [2, -1, -1], [-2, 0, -1]]}}, "run_times": ["r²SCAN relaxation, force constants and local modes, in VASP, in the small cell (84 atoms): 7,733 s on 16 vCPUs (AMD EPYC).", "HSE06 relaxation and displacements, in VASP, in the small cell (84 atoms): 1,687 s on 32 vCPUs (AMD EPYC).", "PBEsol relaxation and displacements, in VASP, in the small cell (84 atoms): 415 s on 16 vCPUs (AMD EPYC).", "RPBE relaxation and displacements, in VASP, in the small cell (84 atoms): 941 s on 16 vCPUs (AMD EPYC).", "r²SCAN single point at another spin, in VASP, in the small cell (84 atoms): 164 s on 16 vCPUs (AMD EPYC)."]}